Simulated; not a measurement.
{"series": "Thermal ALD on D0₂₃-ZrAl₃(110) with Al(C2H5)3", "what_changes": "the metal's precursor", "about": "These values are gathered from the members' own records, and the series may have further members that aren't given here. A pair of members is compared in the methods that have both. The methods disagree on it if two put it in opposite orders, each by more than any stated margin, and it's otherwise too close to tell if one is within that margin. Signs are counted likewise. A percentage is null where the mean size is within the margin. Agreement between methods doesn't show that they're right.", "quantities": [{"quantity": "the lowest temperature at which the film grows, limited or not, in K", "methods_and_checks": ["Our own mean-field simulations of thermal ALD on one face of the film, every 25 °C from 50 to 650 °C, with rate constants from plane-wave DFT: rev-vdW-DF2's structures and vibrations, and each functional's single points. Doses are 10 Pa of the precursor for 2 s and 100 Pa of each co-reactant for 10 s. optB88-vdW is close kin to rev-vdW-DF2, and RPBE has no dispersion, which can give a molecule a false barrier to landing. The model has only the film's own surface and buries free carbon only where a quantity says so, so it can miss the decomposition that ends a real window. It assumes that by-products never return, so that an uphill cycle can run, that a dose of Si or B limits itself, and that just one layer of a compound film can react in a cycle, and mixes freely. It also assumes that H and a co-reactant's own species don't crowd the precursor's, though in DFT's layers they do. Many windows rest on that, so a note gives rev-vdW-DF2's value with shared crowding where it differs. Each cycle has its own list of steps, whose choice can change a carbon-bearing precursor's growth hundreds of times, and decide whether there is any. A full layer can jam, since a step's products need their whole size in it, which can give a false lack of growth. Growth can be very sensitive to those sizes: making one residue 7% smaller cut one cycle's a hundredfold, and giving fragments that differ only in H their own sizes, in place of one, moved some onsets by over 200 K, in several functionals alike. Growth counts as the film's where it's near its composition, the precursor doesn't go on depositing with its residues, and no one foreign solid stays favoured, with over one atom a nm² of its foreign elements on the face, through all the doses (in unlimited growth, the precursor's) of the last cycle, or of most of the last ones where they swing. One usually is after some dose, so a real film may be impure. Growth doesn't count as self-limited where a longer dose of the precursor, or of a co-reactant with Al or Zn, was found to raise the deposit steeply, to several layers. All four functionals put every checked deposition from a halide, a carbonyl or RuO4 too far uphill, by about half of its enthalpy's mean size, so a lack of growth, or etching, may be false even where they agree. This model missed our pass mark against published processes (70% of each outcome right, and temperatures within 50 K, better than guessing their median and 75% in order). So did an earlier version, whose cases guided its changes. It ran at its own doses, on flat faces, and is fitted to no case, but wasn't built blind to any. Growth counted, self-limited or not, at any temperature that the paper tried, unless one foreign solid stayed favoured. The figures are rev-vdW-DF2's. Its new cases are too few for a pass. Of 6 processes that grew the metal, it grew it in 3, but all of those are just old cases with one more dose. In 6 that grew an oxide or a nitride, it grew no metal, but nothing else either. For 7 precursors, its temperatures of decomposition were a mean 219 K from the published ones (42% of the absolute temperature; +162 K with its sign), or 120 K (23%; +40 K) if their carbon can become graphite, against 85 K for guessing their median. Many of the published ones are only upper bounds, and one is disputed. On the old cases, which are no test of the changes, it grew the metal in 19 of the 24 that did (RPBE in 4, and rev-vdW-DF2 in 2 if every adsorbate crowds every other), and wrongly in 3 of the 11 that didn't. It was off by 78 K (16%; +58 K) in 18 lowest reported temperatures of growth, against 47 K for guessing, and by 267 K (50%; +255 K) in 8 of decomposition, or 126 K (24%; +37 K) with graphite, against 86 K. Temperatures outside 50 to 650 °C count as those ends, and without graphite 9 of the 15 precursors didn't decompose below 650 °C. Most of the processes that grew the metal burn the ligands of Ru, Rh or Ir, and none confirms the model's growth from a chloride, or of a silicide or an aluminide. The model also missed our pass mark on published processes for Co, Cu, Ni, Pt, W and four nitrides, with no silicide or aluminide among them. They were listed beforehand, but the model was then changed after runs on closely related cycles, and a few weren't calculated. In rev-vdW-DF2 it grew the metal in 13 of 15 that did (7 if every adsorbate crowds every other, and 4 in RPBE), though two of those were only a Cu precursor's own decomposition. The count stayed at 13 until more of nitrogen's steps were added, which made it 14, but that came after these results had been seen, so the gain is no test. It grew the metal in just 2 of 12 more that had been set aside as poorer tests. It grew a conducting nitride in 2 of 10 that did, and only from 450 °C. Of 28 that gave an oxide, another nitride or nothing, it wrongly grew the conductor in 11 (4 with that crowding), and nothing in 14. With O₂ or O₃ as the only co-reactant, all 12 processes of Co, Cu, Ni and W really gave oxides, but it gave the metal in 7. It was off by a mean 122 K (23% of the absolute temperature; +89 K with its sign) in 11 lowest reported temperatures of growth, most of all on the nitrides, against 79 K for guessing their median. In 11 temperatures of decomposition, many only bounds and none on Cu or Ni, it was off by 264 K (51%; +264 K), or 135 K (26%; +84 K) with graphite, against 66 K. Those figures count as 650 °C the 2 that didn't grow below that, and the 7 that didn't decompose (1 with graphite)."], "members": [{"member": "Zr(CH3)2Cp2", "note": "None up to 923 K in rev-vdW-DF2, r²SCAN+rVV10, optB88-vdW and RPBE. The precursor's carbon has no sink in the model's main runs, so any that stays shuts the face, and limits the growth by assumption. A lack of deposition by the precursor alone, or a window's upper end, is therefore no sign that it's stable. In the other limit, if its carbon can also become graphite with no barrier, which may be too easy, the precursor alone first goes on depositing at 500 °C in rev-vdW-DF2. Only bare C atoms and chains become graphite, so any other fragments can jam the face, and delay that by over 100 K."}, {"member": "Zr(CH3O)(MeCp)2(CH3)", "note": "None up to 923 K in rev-vdW-DF2, r²SCAN+rVV10, optB88-vdW and RPBE. The precursor's carbon has no sink in the model's main runs, so any that stays shuts the face, and limits the growth by assumption. A lack of deposition by the precursor alone, or a window's upper end, is therefore no sign that it's stable. In the other limit, if its carbon can also become graphite with no barrier, which may be too easy, the precursor alone still stops up to 650 °C in rev-vdW-DF2. Other residues, or fragments that don't reach bare C, can still shut the face, so that is no sign of stability either."}, {"member": "Zr(N(CH3)2)3Cp", "note": "None up to 923 K in rev-vdW-DF2, r²SCAN+rVV10, optB88-vdW and RPBE. The precursor's carbon has no sink in the model's main runs, so any that stays shuts the face, and limits the growth by assumption. A lack of deposition by the precursor alone, or a window's upper end, is therefore no sign that it's stable. In the other limit, if its carbon can also become graphite with no barrier, which may be too easy, the precursor alone first goes on depositing at 500 °C in rev-vdW-DF2. Only bare C atoms and chains become graphite, so any other fragments can jam the face, and delay that by over 100 K."}, {"member": "Zr(N(CH3)2)4", "note": "None up to 923 K in rev-vdW-DF2, r²SCAN+rVV10, optB88-vdW and RPBE. Any metal from the precursor by itself grows at this compound face's rates, though it would soon cover the face, so such growth may be false. The precursor's carbon has no sink in the model's main runs, so any that stays shuts the face, and limits the growth by assumption. A lack of deposition by the precursor alone, or a window's upper end, is therefore no sign that it's stable. In the other limit, if its carbon can also become graphite with no barrier, which may be too easy, the precursor alone first goes on depositing at 225 °C in rev-vdW-DF2. Only bare C atoms and chains become graphite, so any other fragments can jam the face, and delay that by over 100 K. In rev-vdW-DF2 at 350 to 400 °C a dose converts or removes nearly all of the main solid in the one layer within reach, so with a deeper reach it might go on. Near or below the simulated amounts of N*, DFT's layers rebuild the face or react, so their saturation is unsure, and a real face may go on reacting."}, {"member": "ZrBr4", "note": "None up to 923 K in rev-vdW-DF2, r²SCAN+rVV10 and optB88-vdW. The cycles already deposit from 523 K in rev-vdW-DF2 (solid ZrC), 573 K in r²SCAN+rVV10 (solid ZrC), 398 K in optB88-vdW (solid ZrC) and 523 K in RPBE (solid C), and only the favouring of that solid keeps this from counting. How much of it would form wasn't calculated. In rev-vdW-DF2 at 350 to 400 °C a dose converts or removes nearly all of the main solid in the one layer within reach, so with a deeper reach it might go on.", "RPBE": 573.0}, {"member": "ZrCl4", "note": "None up to 923 K in rev-vdW-DF2, r²SCAN+rVV10 and optB88-vdW. The cycles already deposit from 523 K in rev-vdW-DF2 (solid ZrC), 573 K in r²SCAN+rVV10 (solid C), 523 K in optB88-vdW (solid ZrC) and 523 K in RPBE (solid C), and only the favouring of that solid keeps this from counting. How much of it would form wasn't calculated. In rev-vdW-DF2 at 350 to 400 °C a dose converts or removes nearly all of the main solid in the one layer within reach, so with a deeper reach it might go on.", "RPBE": 573.0}, {"member": "ZrCp2Cl2", "note": "None up to 923 K in rev-vdW-DF2, r²SCAN+rVV10, optB88-vdW and RPBE. The precursor's carbon has no sink in the model's main runs, so any that stays shuts the face, and limits the growth by assumption. A lack of deposition by the precursor alone, or a window's upper end, is therefore no sign that it's stable. In the other limit, if its carbon can also become graphite with no barrier, which may be too easy, the precursor alone first goes on depositing at 375 °C in rev-vdW-DF2. Only bare C atoms and chains become graphite, so any other fragments can jam the face, and delay that by over 100 K."}, {"member": "ZrCpCl3", "note": "None up to 923 K in rev-vdW-DF2, r²SCAN+rVV10, optB88-vdW and RPBE. The precursor's carbon has no sink in the model's main runs, so any that stays shuts the face, and limits the growth by assumption. A lack of deposition by the precursor alone, or a window's upper end, is therefore no sign that it's stable. In the other limit, if its carbon can also become graphite with no barrier, which may be too easy, the precursor alone first goes on depositing at 450 °C in rev-vdW-DF2. Only bare C atoms and chains become graphite, so any other fragments can jam the face, and delay that by over 100 K."}, {"member": "ZrF4", "note": "None up to 923 K in rev-vdW-DF2, r²SCAN+rVV10 and optB88-vdW. The cycles already deposit from 598 K in r²SCAN+rVV10 (solid C), 523 K in optB88-vdW (solid C) and 548 K in RPBE (solid C), and only the favouring of that solid keeps this from counting. How much of it would form wasn't calculated. AlF or AlF3 or ZrF3 leaves as fast as its vapour pressure in the model allows at 275 to 375 °C in rev-vdW-DF2; 425 to 600 °C in r²SCAN+rVV10; 275 to 375 and 450 to 475 °C in optB88-vdW. That rate is an upper bound, and the pressure can be several powers of ten off, so any etching, onset or end of growth there is unsure. In rev-vdW-DF2 ZrF4's dose is over 10,000 times its vapour pressure at 50 to 225 °C, so it would probably just condense there. The model doesn't let it, so any growth there may be false. In rev-vdW-DF2 at 375 to 400 °C a dose converts or removes nearly all of the main solid in the one layer within reach, so with a deeper reach it might go on.", "RPBE": 573.0}, {"member": "ZrI4", "note": "None up to 923 K in rev-vdW-DF2, r²SCAN+rVV10 and optB88-vdW. With shared crowding, 348 K. The cycles already deposit from 523 K in rev-vdW-DF2 (solid ZrC), 398 K in r²SCAN+rVV10 (solid ZrC), 323 K in optB88-vdW (solid ZrH2) and 498 K in RPBE (solid ZrC), and only the favouring of that solid keeps this from counting. How much of it would form wasn't calculated. Growth counts as self-limited at 125 °C in optB88-vdW, but may not be saturated, since at up to 100 K less the deposit rises steeply with a longer dose. At 50 °C in rev-vdW-DF2 the cycles don't settle, but swing, and their mean is given. Such swings need the model's uniform layer, and may not be real. In rev-vdW-DF2 at 275 and 350 to 400 °C a dose converts or removes nearly all of the main solid in the one layer within reach, so with a deeper reach it might go on.", "RPBE": 573.0}]}, {"quantity": "the lowest temperature at which one dose of the precursor by itself leaves a C atom a nm² in broken ligands, in K", "methods_and_checks": ["Our own mean-field simulations of thermal ALD on one face of the film, every 25 °C from 50 to 650 °C, with rate constants from plane-wave DFT: rev-vdW-DF2's structures and vibrations, and each functional's single points. Doses are 10 Pa of the precursor for 2 s and 100 Pa of each co-reactant for 10 s. optB88-vdW is close kin to rev-vdW-DF2, and RPBE has no dispersion, which can give a molecule a false barrier to landing. The model has only the film's own surface and buries free carbon only where a quantity says so, so it can miss the decomposition that ends a real window. It assumes that by-products never return, so that an uphill cycle can run, that a dose of Si or B limits itself, and that just one layer of a compound film can react in a cycle, and mixes freely. It also assumes that H and a co-reactant's own species don't crowd the precursor's, though in DFT's layers they do. Many windows rest on that, so a note gives rev-vdW-DF2's value with shared crowding where it differs. Each cycle has its own list of steps, whose choice can change a carbon-bearing precursor's growth hundreds of times, and decide whether there is any. A full layer can jam, since a step's products need their whole size in it, which can give a false lack of growth. Growth can be very sensitive to those sizes: making one residue 7% smaller cut one cycle's a hundredfold, and giving fragments that differ only in H their own sizes, in place of one, moved some onsets by over 200 K, in several functionals alike. Growth counts as the film's where it's near its composition, the precursor doesn't go on depositing with its residues, and no one foreign solid stays favoured, with over one atom a nm² of its foreign elements on the face, through all the doses (in unlimited growth, the precursor's) of the last cycle, or of most of the last ones where they swing. One usually is after some dose, so a real film may be impure. Growth doesn't count as self-limited where a longer dose of the precursor, or of a co-reactant with Al or Zn, was found to raise the deposit steeply, to several layers. All four functionals put every checked deposition from a halide, a carbonyl or RuO4 too far uphill, by about half of its enthalpy's mean size, so a lack of growth, or etching, may be false even where they agree. This model missed our pass mark against published processes (70% of each outcome right, and temperatures within 50 K, better than guessing their median and 75% in order). So did an earlier version, whose cases guided its changes. It ran at its own doses, on flat faces, and is fitted to no case, but wasn't built blind to any. Growth counted, self-limited or not, at any temperature that the paper tried, unless one foreign solid stayed favoured. The figures are rev-vdW-DF2's. Its new cases are too few for a pass. Of 6 processes that grew the metal, it grew it in 3, but all of those are just old cases with one more dose. In 6 that grew an oxide or a nitride, it grew no metal, but nothing else either. For 7 precursors, its temperatures of decomposition were a mean 219 K from the published ones (42% of the absolute temperature; +162 K with its sign), or 120 K (23%; +40 K) if their carbon can become graphite, against 85 K for guessing their median. Many of the published ones are only upper bounds, and one is disputed. On the old cases, which are no test of the changes, it grew the metal in 19 of the 24 that did (RPBE in 4, and rev-vdW-DF2 in 2 if every adsorbate crowds every other), and wrongly in 3 of the 11 that didn't. It was off by 78 K (16%; +58 K) in 18 lowest reported temperatures of growth, against 47 K for guessing, and by 267 K (50%; +255 K) in 8 of decomposition, or 126 K (24%; +37 K) with graphite, against 86 K. Temperatures outside 50 to 650 °C count as those ends, and without graphite 9 of the 15 precursors didn't decompose below 650 °C. Most of the processes that grew the metal burn the ligands of Ru, Rh or Ir, and none confirms the model's growth from a chloride, or of a silicide or an aluminide. The model also missed our pass mark on published processes for Co, Cu, Ni, Pt, W and four nitrides, with no silicide or aluminide among them. They were listed beforehand, but the model was then changed after runs on closely related cycles, and a few weren't calculated. In rev-vdW-DF2 it grew the metal in 13 of 15 that did (7 if every adsorbate crowds every other, and 4 in RPBE), though two of those were only a Cu precursor's own decomposition. The count stayed at 13 until more of nitrogen's steps were added, which made it 14, but that came after these results had been seen, so the gain is no test. It grew the metal in just 2 of 12 more that had been set aside as poorer tests. It grew a conducting nitride in 2 of 10 that did, and only from 450 °C. Of 28 that gave an oxide, another nitride or nothing, it wrongly grew the conductor in 11 (4 with that crowding), and nothing in 14. With O₂ or O₃ as the only co-reactant, all 12 processes of Co, Cu, Ni and W really gave oxides, but it gave the metal in 7. It was off by a mean 122 K (23% of the absolute temperature; +89 K with its sign) in 11 lowest reported temperatures of growth, most of all on the nitrides, against 79 K for guessing their median. In 11 temperatures of decomposition, many only bounds and none on Cu or Ni, it was off by 264 K (51%; +264 K), or 135 K (26%; +84 K) with graphite, against 66 K. Those figures count as 650 °C the 2 that didn't grow below that, and the 7 that didn't decompose (1 with graphite)."], "members": [{"member": "Zr(CH3)2Cp2", "note": "None up to 923 K in RPBE. With shared crowding, 398 K. The precursor's carbon has no sink in the model's main runs, so any that stays shuts the face, and limits the growth by assumption. A lack of deposition by the precursor alone, or a window's upper end, is therefore no sign that it's stable. In the other limit, if its carbon can also become graphite with no barrier, which may be too easy, the precursor alone first goes on depositing at 500 °C in rev-vdW-DF2. Only bare C atoms and chains become graphite, so any other fragments can jam the face, and delay that by over 100 K.", "rev-vdW-DF2": 373.0, "r²SCAN+rVV10": 398.0, "optB88-vdW": 423.0}, {"member": "Zr(CH3O)(MeCp)2(CH3)", "note": "None up to 923 K in RPBE. With shared crowding, 423 K. The precursor's carbon has no sink in the model's main runs, so any that stays shuts the face, and limits the growth by assumption. A lack of deposition by the precursor alone, or a window's upper end, is therefore no sign that it's stable. In the other limit, if its carbon can also become graphite with no barrier, which may be too easy, the precursor alone still stops up to 650 °C in rev-vdW-DF2. Other residues, or fragments that don't reach bare C, can still shut the face, so that is no sign of stability either.", "rev-vdW-DF2": 398.0, "r²SCAN+rVV10": 398.0, "optB88-vdW": 423.0}, {"member": "Zr(N(CH3)2)3Cp", "note": "None up to 923 K in RPBE. With shared crowding, 548 K. The precursor's carbon has no sink in the model's main runs, so any that stays shuts the face, and limits the growth by assumption. A lack of deposition by the precursor alone, or a window's upper end, is therefore no sign that it's stable. In the other limit, if its carbon can also become graphite with no barrier, which may be too easy, the precursor alone first goes on depositing at 500 °C in rev-vdW-DF2. Only bare C atoms and chains become graphite, so any other fragments can jam the face, and delay that by over 100 K.", "rev-vdW-DF2": 523.0, "r²SCAN+rVV10": 548.0, "optB88-vdW": 498.0}, {"member": "Zr(N(CH3)2)4", "note": "None up to 923 K in RPBE. With shared crowding, 373 K. Any metal from the precursor by itself grows at this compound face's rates, though it would soon cover the face, so such growth may be false. The precursor's carbon has no sink in the model's main runs, so any that stays shuts the face, and limits the growth by assumption. A lack of deposition by the precursor alone, or a window's upper end, is therefore no sign that it's stable. In the other limit, if its carbon can also become graphite with no barrier, which may be too easy, the precursor alone first goes on depositing at 225 °C in rev-vdW-DF2. Only bare C atoms and chains become graphite, so any other fragments can jam the face, and delay that by over 100 K. Near or below the simulated amounts of N*, DFT's layers rebuild the face or react, so their saturation is unsure, and a real face may go on reacting.", "rev-vdW-DF2": 348.0, "r²SCAN+rVV10": 423.0, "optB88-vdW": 348.0}, {"member": "ZrCp2Cl2", "note": "None up to 923 K in RPBE. With shared crowding, 398 K. The precursor's carbon has no sink in the model's main runs, so any that stays shuts the face, and limits the growth by assumption. A lack of deposition by the precursor alone, or a window's upper end, is therefore no sign that it's stable. In the other limit, if its carbon can also become graphite with no barrier, which may be too easy, the precursor alone first goes on depositing at 375 °C in rev-vdW-DF2. Only bare C atoms and chains become graphite, so any other fragments can jam the face, and delay that by over 100 K.", "rev-vdW-DF2": 373.0, "r²SCAN+rVV10": 398.0, "optB88-vdW": 423.0}, {"member": "ZrCpCl3", "note": "None up to 923 K in RPBE. With shared crowding, 373 K. The precursor's carbon has no sink in the model's main runs, so any that stays shuts the face, and limits the growth by assumption. A lack of deposition by the precursor alone, or a window's upper end, is therefore no sign that it's stable. In the other limit, if its carbon can also become graphite with no barrier, which may be too easy, the precursor alone first goes on depositing at 450 °C in rev-vdW-DF2. Only bare C atoms and chains become graphite, so any other fragments can jam the face, and delay that by over 100 K.", "rev-vdW-DF2": 473.0, "r²SCAN+rVV10": 498.0, "optB88-vdW": 473.0}], "agreement": {"margin": 25.0, "all methods": {"on_each_member's_sign": {"agree": 6, "disagree": 0}, "on_each_pair's_order": {"agree": 8, "disagree": 0, "too_close_to_tell": 7}}, "r²SCAN+rVV10 against rev-vdW-DF2": {"on_each_member's_sign": {"agree": 6, "disagree": 0}, "on_each_pair's_order": {"agree": 9, "disagree": 0, "too_close_to_tell": 6}, "mean_difference": 29.2, "mean_absolute_difference_as_percent_of_the_mean_size": 7.0, "mean_absolute_difference_in_changes_between_members_as_percent_of_their_mean_size": 31.2}, "optB88-vdW against rev-vdW-DF2": {"on_each_member's_sign": {"agree": 6, "disagree": 0}, "on_each_pair's_order": {"agree": 9, "disagree": 0, "too_close_to_tell": 6}, "mean_difference": 16.7, "mean_absolute_difference_as_percent_of_the_mean_size": 6.0, "mean_absolute_difference_in_changes_between_members_as_percent_of_their_mean_size": 45.8}}}, {"quantity": "the lowest temperature at which the precursor by itself goes on depositing if its carbon can also become graphite with no barrier, in K", "methods_and_checks": ["Our own mean-field simulations of thermal ALD on one face of the film, every 25 °C from 50 to 650 °C, with rate constants from plane-wave DFT: rev-vdW-DF2's structures and vibrations, and each functional's single points. Doses are 10 Pa of the precursor for 2 s and 100 Pa of each co-reactant for 10 s. optB88-vdW is close kin to rev-vdW-DF2, and RPBE has no dispersion, which can give a molecule a false barrier to landing. The model has only the film's own surface and buries free carbon only where a quantity says so, so it can miss the decomposition that ends a real window. It assumes that by-products never return, so that an uphill cycle can run, that a dose of Si or B limits itself, and that just one layer of a compound film can react in a cycle, and mixes freely. It also assumes that H and a co-reactant's own species don't crowd the precursor's, though in DFT's layers they do. Many windows rest on that, so a note gives rev-vdW-DF2's value with shared crowding where it differs. Each cycle has its own list of steps, whose choice can change a carbon-bearing precursor's growth hundreds of times, and decide whether there is any. A full layer can jam, since a step's products need their whole size in it, which can give a false lack of growth. Growth can be very sensitive to those sizes: making one residue 7% smaller cut one cycle's a hundredfold, and giving fragments that differ only in H their own sizes, in place of one, moved some onsets by over 200 K, in several functionals alike. Growth counts as the film's where it's near its composition, the precursor doesn't go on depositing with its residues, and no one foreign solid stays favoured, with over one atom a nm² of its foreign elements on the face, through all the doses (in unlimited growth, the precursor's) of the last cycle, or of most of the last ones where they swing. One usually is after some dose, so a real film may be impure. Growth doesn't count as self-limited where a longer dose of the precursor, or of a co-reactant with Al or Zn, was found to raise the deposit steeply, to several layers. All four functionals put every checked deposition from a halide, a carbonyl or RuO4 too far uphill, by about half of its enthalpy's mean size, so a lack of growth, or etching, may be false even where they agree. This model missed our pass mark against published processes (70% of each outcome right, and temperatures within 50 K, better than guessing their median and 75% in order). So did an earlier version, whose cases guided its changes. It ran at its own doses, on flat faces, and is fitted to no case, but wasn't built blind to any. Growth counted, self-limited or not, at any temperature that the paper tried, unless one foreign solid stayed favoured. The figures are rev-vdW-DF2's. Its new cases are too few for a pass. Of 6 processes that grew the metal, it grew it in 3, but all of those are just old cases with one more dose. In 6 that grew an oxide or a nitride, it grew no metal, but nothing else either. For 7 precursors, its temperatures of decomposition were a mean 219 K from the published ones (42% of the absolute temperature; +162 K with its sign), or 120 K (23%; +40 K) if their carbon can become graphite, against 85 K for guessing their median. Many of the published ones are only upper bounds, and one is disputed. On the old cases, which are no test of the changes, it grew the metal in 19 of the 24 that did (RPBE in 4, and rev-vdW-DF2 in 2 if every adsorbate crowds every other), and wrongly in 3 of the 11 that didn't. It was off by 78 K (16%; +58 K) in 18 lowest reported temperatures of growth, against 47 K for guessing, and by 267 K (50%; +255 K) in 8 of decomposition, or 126 K (24%; +37 K) with graphite, against 86 K. Temperatures outside 50 to 650 °C count as those ends, and without graphite 9 of the 15 precursors didn't decompose below 650 °C. Most of the processes that grew the metal burn the ligands of Ru, Rh or Ir, and none confirms the model's growth from a chloride, or of a silicide or an aluminide. The model also missed our pass mark on published processes for Co, Cu, Ni, Pt, W and four nitrides, with no silicide or aluminide among them. They were listed beforehand, but the model was then changed after runs on closely related cycles, and a few weren't calculated. In rev-vdW-DF2 it grew the metal in 13 of 15 that did (7 if every adsorbate crowds every other, and 4 in RPBE), though two of those were only a Cu precursor's own decomposition. The count stayed at 13 until more of nitrogen's steps were added, which made it 14, but that came after these results had been seen, so the gain is no test. It grew the metal in just 2 of 12 more that had been set aside as poorer tests. It grew a conducting nitride in 2 of 10 that did, and only from 450 °C. Of 28 that gave an oxide, another nitride or nothing, it wrongly grew the conductor in 11 (4 with that crowding), and nothing in 14. With O₂ or O₃ as the only co-reactant, all 12 processes of Co, Cu, Ni and W really gave oxides, but it gave the metal in 7. It was off by a mean 122 K (23% of the absolute temperature; +89 K with its sign) in 11 lowest reported temperatures of growth, most of all on the nitrides, against 79 K for guessing their median. In 11 temperatures of decomposition, many only bounds and none on Cu or Ni, it was off by 264 K (51%; +264 K), or 135 K (26%; +84 K) with graphite, against 66 K. Those figures count as 650 °C the 2 that didn't grow below that, and the 7 that didn't decompose (1 with graphite)."], "members": [{"member": "Zr(CH3)2Cp2", "note": "No temperature can be given in RPBE. The precursor's carbon has no sink in the model's main runs, so any that stays shuts the face, and limits the growth by assumption. A lack of deposition by the precursor alone, or a window's upper end, is therefore no sign that it's stable. In the other limit, if its carbon can also become graphite with no barrier, which may be too easy, the precursor alone first goes on depositing at 500 °C in rev-vdW-DF2. Only bare C atoms and chains become graphite, so any other fragments can jam the face, and delay that by over 100 K.", "rev-vdW-DF2": 773.0, "r²SCAN+rVV10": 823.0, "optB88-vdW": 748.0}, {"member": "Zr(CH3O)(MeCp)2(CH3)", "note": "No temperature can be given in rev-vdW-DF2, r²SCAN+rVV10, optB88-vdW and RPBE. The precursor's carbon has no sink in the model's main runs, so any that stays shuts the face, and limits the growth by assumption. A lack of deposition by the precursor alone, or a window's upper end, is therefore no sign that it's stable. In the other limit, if its carbon can also become graphite with no barrier, which may be too easy, the precursor alone still stops up to 650 °C in rev-vdW-DF2. Other residues, or fragments that don't reach bare C, can still shut the face, so that is no sign of stability either."}, {"member": "Zr(N(CH3)2)3Cp", "note": "No temperature can be given in RPBE. The precursor's carbon has no sink in the model's main runs, so any that stays shuts the face, and limits the growth by assumption. A lack of deposition by the precursor alone, or a window's upper end, is therefore no sign that it's stable. In the other limit, if its carbon can also become graphite with no barrier, which may be too easy, the precursor alone first goes on depositing at 500 °C in rev-vdW-DF2. Only bare C atoms and chains become graphite, so any other fragments can jam the face, and delay that by over 100 K.", "rev-vdW-DF2": 773.0, "r²SCAN+rVV10": 823.0, "optB88-vdW": 748.0}, {"member": "Zr(N(CH3)2)4", "note": "No temperature can be given in RPBE. Any metal from the precursor by itself grows at this compound face's rates, though it would soon cover the face, so such growth may be false. The precursor's carbon has no sink in the model's main runs, so any that stays shuts the face, and limits the growth by assumption. A lack of deposition by the precursor alone, or a window's upper end, is therefore no sign that it's stable. In the other limit, if its carbon can also become graphite with no barrier, which may be too easy, the precursor alone first goes on depositing at 225 °C in rev-vdW-DF2. Only bare C atoms and chains become graphite, so any other fragments can jam the face, and delay that by over 100 K. Near or below the simulated amounts of N*, DFT's layers rebuild the face or react, so their saturation is unsure, and a real face may go on reacting.", "rev-vdW-DF2": 498.0, "r²SCAN+rVV10": 573.0, "optB88-vdW": 498.0}, {"member": "ZrCp2Cl2", "note": "No temperature can be given in RPBE. The precursor's carbon has no sink in the model's main runs, so any that stays shuts the face, and limits the growth by assumption. A lack of deposition by the precursor alone, or a window's upper end, is therefore no sign that it's stable. In the other limit, if its carbon can also become graphite with no barrier, which may be too easy, the precursor alone first goes on depositing at 375 °C in rev-vdW-DF2. Only bare C atoms and chains become graphite, so any other fragments can jam the face, and delay that by over 100 K.", "rev-vdW-DF2": 648.0, "r²SCAN+rVV10": 698.0, "optB88-vdW": 723.0}, {"member": "ZrCpCl3", "note": "No temperature can be given in RPBE. The precursor's carbon has no sink in the model's main runs, so any that stays shuts the face, and limits the growth by assumption. A lack of deposition by the precursor alone, or a window's upper end, is therefore no sign that it's stable. In the other limit, if its carbon can also become graphite with no barrier, which may be too easy, the precursor alone first goes on depositing at 450 °C in rev-vdW-DF2. Only bare C atoms and chains become graphite, so any other fragments can jam the face, and delay that by over 100 K.", "rev-vdW-DF2": 723.0, "r²SCAN+rVV10": 748.0, "optB88-vdW": 723.0}], "agreement": {"margin": 25.0, "all methods": {"on_each_member's_sign": {"agree": 5, "disagree": 0}, "on_each_pair's_order": {"agree": 4, "disagree": 0, "too_close_to_tell": 6}}, "r²SCAN+rVV10 against rev-vdW-DF2": {"on_each_member's_sign": {"agree": 5, "disagree": 0}, "on_each_pair's_order": {"agree": 9, "disagree": 0, "too_close_to_tell": 1}, "mean_difference": 50.0, "mean_absolute_difference_as_percent_of_the_mean_size": 7.3, "mean_absolute_difference_in_changes_between_members_as_percent_of_their_mean_size": 14.8}, "optB88-vdW against rev-vdW-DF2": {"on_each_member's_sign": {"agree": 5, "disagree": 0}, "on_each_pair's_order": {"agree": 4, "disagree": 0, "too_close_to_tell": 6}, "mean_difference": 5.0, "mean_absolute_difference_as_percent_of_the_mean_size": 3.7, "mean_absolute_difference_in_changes_between_members_as_percent_of_their_mean_size": 33.3}}}, {"quantity": "the width of the film's window of self-limited growth up to 400 °C, in K (25 for each temperature in it)", "methods_and_checks": ["Our own mean-field simulations of thermal ALD on one face of the film, every 25 °C from 50 to 650 °C, with rate constants from plane-wave DFT: rev-vdW-DF2's structures and vibrations, and each functional's single points. Doses are 10 Pa of the precursor for 2 s and 100 Pa of each co-reactant for 10 s. optB88-vdW is close kin to rev-vdW-DF2, and RPBE has no dispersion, which can give a molecule a false barrier to landing. The model has only the film's own surface and buries free carbon only where a quantity says so, so it can miss the decomposition that ends a real window. It assumes that by-products never return, so that an uphill cycle can run, that a dose of Si or B limits itself, and that just one layer of a compound film can react in a cycle, and mixes freely. It also assumes that H and a co-reactant's own species don't crowd the precursor's, though in DFT's layers they do. Many windows rest on that, so a note gives rev-vdW-DF2's value with shared crowding where it differs. Each cycle has its own list of steps, whose choice can change a carbon-bearing precursor's growth hundreds of times, and decide whether there is any. A full layer can jam, since a step's products need their whole size in it, which can give a false lack of growth. Growth can be very sensitive to those sizes: making one residue 7% smaller cut one cycle's a hundredfold, and giving fragments that differ only in H their own sizes, in place of one, moved some onsets by over 200 K, in several functionals alike. Growth counts as the film's where it's near its composition, the precursor doesn't go on depositing with its residues, and no one foreign solid stays favoured, with over one atom a nm² of its foreign elements on the face, through all the doses (in unlimited growth, the precursor's) of the last cycle, or of most of the last ones where they swing. One usually is after some dose, so a real film may be impure. Growth doesn't count as self-limited where a longer dose of the precursor, or of a co-reactant with Al or Zn, was found to raise the deposit steeply, to several layers. All four functionals put every checked deposition from a halide, a carbonyl or RuO4 too far uphill, by about half of its enthalpy's mean size, so a lack of growth, or etching, may be false even where they agree. This model missed our pass mark against published processes (70% of each outcome right, and temperatures within 50 K, better than guessing their median and 75% in order). So did an earlier version, whose cases guided its changes. It ran at its own doses, on flat faces, and is fitted to no case, but wasn't built blind to any. Growth counted, self-limited or not, at any temperature that the paper tried, unless one foreign solid stayed favoured. The figures are rev-vdW-DF2's. Its new cases are too few for a pass. Of 6 processes that grew the metal, it grew it in 3, but all of those are just old cases with one more dose. In 6 that grew an oxide or a nitride, it grew no metal, but nothing else either. For 7 precursors, its temperatures of decomposition were a mean 219 K from the published ones (42% of the absolute temperature; +162 K with its sign), or 120 K (23%; +40 K) if their carbon can become graphite, against 85 K for guessing their median. Many of the published ones are only upper bounds, and one is disputed. On the old cases, which are no test of the changes, it grew the metal in 19 of the 24 that did (RPBE in 4, and rev-vdW-DF2 in 2 if every adsorbate crowds every other), and wrongly in 3 of the 11 that didn't. It was off by 78 K (16%; +58 K) in 18 lowest reported temperatures of growth, against 47 K for guessing, and by 267 K (50%; +255 K) in 8 of decomposition, or 126 K (24%; +37 K) with graphite, against 86 K. Temperatures outside 50 to 650 °C count as those ends, and without graphite 9 of the 15 precursors didn't decompose below 650 °C. Most of the processes that grew the metal burn the ligands of Ru, Rh or Ir, and none confirms the model's growth from a chloride, or of a silicide or an aluminide. The model also missed our pass mark on published processes for Co, Cu, Ni, Pt, W and four nitrides, with no silicide or aluminide among them. They were listed beforehand, but the model was then changed after runs on closely related cycles, and a few weren't calculated. In rev-vdW-DF2 it grew the metal in 13 of 15 that did (7 if every adsorbate crowds every other, and 4 in RPBE), though two of those were only a Cu precursor's own decomposition. The count stayed at 13 until more of nitrogen's steps were added, which made it 14, but that came after these results had been seen, so the gain is no test. It grew the metal in just 2 of 12 more that had been set aside as poorer tests. It grew a conducting nitride in 2 of 10 that did, and only from 450 °C. Of 28 that gave an oxide, another nitride or nothing, it wrongly grew the conductor in 11 (4 with that crowding), and nothing in 14. With O₂ or O₃ as the only co-reactant, all 12 processes of Co, Cu, Ni and W really gave oxides, but it gave the metal in 7. It was off by a mean 122 K (23% of the absolute temperature; +89 K with its sign) in 11 lowest reported temperatures of growth, most of all on the nitrides, against 79 K for guessing their median. In 11 temperatures of decomposition, many only bounds and none on Cu or Ni, it was off by 264 K (51%; +264 K), or 135 K (26%; +84 K) with graphite, against 66 K. Those figures count as 650 °C the 2 that didn't grow below that, and the 7 that didn't decompose (1 with graphite)."], "members": [{"member": "Zr(CH3)2Cp2", "note": "The precursor's carbon has no sink in the model's main runs, so any that stays shuts the face, and limits the growth by assumption. A lack of deposition by the precursor alone, or a window's upper end, is therefore no sign that it's stable. In the other limit, if its carbon can also become graphite with no barrier, which may be too easy, the precursor alone first goes on depositing at 500 °C in rev-vdW-DF2. Only bare C atoms and chains become graphite, so any other fragments can jam the face, and delay that by over 100 K.", "rev-vdW-DF2": 0.0, "r²SCAN+rVV10": 0.0, "optB88-vdW": 0.0, "RPBE": 0.0}, {"member": "Zr(CH3O)(MeCp)2(CH3)", "note": "The precursor's carbon has no sink in the model's main runs, so any that stays shuts the face, and limits the growth by assumption. A lack of deposition by the precursor alone, or a window's upper end, is therefore no sign that it's stable. In the other limit, if its carbon can also become graphite with no barrier, which may be too easy, the precursor alone still stops up to 650 °C in rev-vdW-DF2. Other residues, or fragments that don't reach bare C, can still shut the face, so that is no sign of stability either.", "rev-vdW-DF2": 0.0, "r²SCAN+rVV10": 0.0, "optB88-vdW": 0.0, "RPBE": 0.0}, {"member": "Zr(N(CH3)2)3Cp", "note": "The precursor's carbon has no sink in the model's main runs, so any that stays shuts the face, and limits the growth by assumption. A lack of deposition by the precursor alone, or a window's upper end, is therefore no sign that it's stable. In the other limit, if its carbon can also become graphite with no barrier, which may be too easy, the precursor alone first goes on depositing at 500 °C in rev-vdW-DF2. Only bare C atoms and chains become graphite, so any other fragments can jam the face, and delay that by over 100 K.", "rev-vdW-DF2": 0.0, "r²SCAN+rVV10": 0.0, "optB88-vdW": 0.0, "RPBE": 0.0}, {"member": "Zr(N(CH3)2)4", "note": "Any metal from the precursor by itself grows at this compound face's rates, though it would soon cover the face, so such growth may be false. The precursor's carbon has no sink in the model's main runs, so any that stays shuts the face, and limits the growth by assumption. A lack of deposition by the precursor alone, or a window's upper end, is therefore no sign that it's stable. In the other limit, if its carbon can also become graphite with no barrier, which may be too easy, the precursor alone first goes on depositing at 225 °C in rev-vdW-DF2. Only bare C atoms and chains become graphite, so any other fragments can jam the face, and delay that by over 100 K. In rev-vdW-DF2 at 350 to 400 °C a dose converts or removes nearly all of the main solid in the one layer within reach, so with a deeper reach it might go on. Near or below the simulated amounts of N*, DFT's layers rebuild the face or react, so their saturation is unsure, and a real face may go on reacting.", "rev-vdW-DF2": 0.0, "r²SCAN+rVV10": 0.0, "optB88-vdW": 0.0, "RPBE": 0.0}, {"member": "ZrBr4", "note": "In rev-vdW-DF2 at 350 to 400 °C a dose converts or removes nearly all of the main solid in the one layer within reach, so with a deeper reach it might go on.", "rev-vdW-DF2": 0.0, "r²SCAN+rVV10": 0.0, "optB88-vdW": 0.0, "RPBE": 0.0}, {"member": "ZrCl4", "note": "In rev-vdW-DF2 at 350 to 400 °C a dose converts or removes nearly all of the main solid in the one layer within reach, so with a deeper reach it might go on.", "rev-vdW-DF2": 0.0, "r²SCAN+rVV10": 0.0, "optB88-vdW": 0.0, "RPBE": 0.0}, {"member": "ZrCp2Cl2", "note": "The precursor's carbon has no sink in the model's main runs, so any that stays shuts the face, and limits the growth by assumption. A lack of deposition by the precursor alone, or a window's upper end, is therefore no sign that it's stable. In the other limit, if its carbon can also become graphite with no barrier, which may be too easy, the precursor alone first goes on depositing at 375 °C in rev-vdW-DF2. Only bare C atoms and chains become graphite, so any other fragments can jam the face, and delay that by over 100 K.", "rev-vdW-DF2": 0.0, "r²SCAN+rVV10": 0.0, "optB88-vdW": 0.0, "RPBE": 0.0}, {"member": "ZrCpCl3", "note": "The precursor's carbon has no sink in the model's main runs, so any that stays shuts the face, and limits the growth by assumption. A lack of deposition by the precursor alone, or a window's upper end, is therefore no sign that it's stable. In the other limit, if its carbon can also become graphite with no barrier, which may be too easy, the precursor alone first goes on depositing at 450 °C in rev-vdW-DF2. Only bare C atoms and chains become graphite, so any other fragments can jam the face, and delay that by over 100 K.", "rev-vdW-DF2": 0.0, "r²SCAN+rVV10": 0.0, "optB88-vdW": 0.0, "RPBE": 0.0}, {"member": "ZrF4", "note": "AlF or AlF3 or ZrF3 leaves as fast as its vapour pressure in the model allows at 275 to 375 °C in rev-vdW-DF2; 425 to 600 °C in r²SCAN+rVV10; 275 to 375 and 450 to 475 °C in optB88-vdW. That rate is an upper bound, and the pressure can be several powers of ten off, so any etching, onset or end of growth there is unsure. In rev-vdW-DF2 ZrF4's dose is over 10,000 times its vapour pressure at 50 to 225 °C, so it would probably just condense there. The model doesn't let it, so any growth there may be false. In rev-vdW-DF2 at 375 to 400 °C a dose converts or removes nearly all of the main solid in the one layer within reach, so with a deeper reach it might go on.", "rev-vdW-DF2": 0.0, "r²SCAN+rVV10": 0.0, "optB88-vdW": 0.0, "RPBE": 0.0}, {"member": "ZrI4", "note": "With shared crowding, 25 K. Growth counts as self-limited at 125 °C in optB88-vdW, but may not be saturated, since at up to 100 K less the deposit rises steeply with a longer dose. At 50 °C in rev-vdW-DF2 the cycles don't settle, but swing, and their mean is given. Such swings need the model's uniform layer, and may not be real. In rev-vdW-DF2 at 275 and 350 to 400 °C a dose converts or removes nearly all of the main solid in the one layer within reach, so with a deeper reach it might go on.", "rev-vdW-DF2": 0.0, "r²SCAN+rVV10": 0.0, "optB88-vdW": 0.0, "RPBE": 0.0}], "agreement": {"margin": 25.0, "all methods but RPBE": {"on_each_member's_sign": {"agree": 0, "disagree": 0, "too_close_to_tell": 10}, "on_each_pair's_order": {"agree": 0, "disagree": 0, "too_close_to_tell": 45}}, "all methods": {"on_each_member's_sign": {"agree": 0, "disagree": 0, "too_close_to_tell": 10}, "on_each_pair's_order": {"agree": 0, "disagree": 0, "too_close_to_tell": 45}}, "r²SCAN+rVV10 against rev-vdW-DF2": {"on_each_member's_sign": {"agree": 0, "disagree": 0, "too_close_to_tell": 10}, "on_each_pair's_order": {"agree": 0, "disagree": 0, "too_close_to_tell": 45}, "mean_difference": 0.0, "mean_absolute_difference_as_percent_of_the_mean_size": null, "mean_absolute_difference_in_changes_between_members_as_percent_of_their_mean_size": null}, "optB88-vdW against rev-vdW-DF2": {"on_each_member's_sign": {"agree": 0, "disagree": 0, "too_close_to_tell": 10}, "on_each_pair's_order": {"agree": 0, "disagree": 0, "too_close_to_tell": 45}, "mean_difference": 0.0, "mean_absolute_difference_as_percent_of_the_mean_size": null, "mean_absolute_difference_in_changes_between_members_as_percent_of_their_mean_size": null}, "RPBE against rev-vdW-DF2": {"on_each_member's_sign": {"agree": 0, "disagree": 0, "too_close_to_tell": 10}, "on_each_pair's_order": {"agree": 0, "disagree": 0, "too_close_to_tell": 45}, "mean_difference": 0.0, "mean_absolute_difference_as_percent_of_the_mean_size": null, "mean_absolute_difference_in_changes_between_members_as_percent_of_their_mean_size": null}}}]}